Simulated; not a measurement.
{"title": "Ordered monolayers of R–SH (R = dodecyl) on bare Ti(0001)", "method": "Plane-wave PAW DFT in VASP 6.6.1, at 0 K with no vibrations. rev-vdW-DF2 relaxed the structures, and r²SCAN+rVV10, optB88-vdW and BEEF-vdW are single points on those. The three vdW-DFs use VASP's recommended PAW datasets at 500 eV, and r²SCAN+rVV10 harder ones at 600 eV. The single points have real-space projectors, a dipole correction and on a metal a finer mesh of k-points than the relaxations. Smearing is Gaussian, of 0.15 eV on a metal and otherwise 0.03, and energies are extrapolated to none. At each density, rigid molecules with extended chains were packed from random starts, the learned potential PET-MAD-S with D3 relaxed and varied the best of those, and DFT relaxed the lowest few. The free molecule is the lowest of up to four conformers, with its chain extended. Where a layer seemed to lie too high it had a further start, which was built from a like layer with another tail or on a like face, or came from a longer search on the potential.", "known_errors": "This kind of calculation missed our marks against measured monolayers, each of which was compared at its measured density, or else at the one with the lowest energy per molecule. For 33 layers the change of work function was off by 0.5 to 0.6 eV (69 to 87%, by the functional), mostly too negative, which is about as poor as guessing one value. Only 8 of those were measured from a clean face, and there rev-vdW-DF2 was off by 0.4 eV (56%). The tilts of 22 were off by 23° (109%), mostly too large. The thicknesses of 13 were off by 18%, and the densities of 18 by 19%, both mostly too small. The energies are unchecked. A second, harder search of 55 random layers found a packing over 0.1 eV lower for 3 of them, by up to 0.3 eV (16%). It moved their changes of work function, which depend strongly on the packing, by about 0.14 eV (12%) on average, and by up to 1.6 eV. Finer k-points moved 16 layers' energies by at most 0.02 eV (0.3% on average). The layer is a perfect crystal with at most three molecules in its cell, on a flat face. So small a cell can space the heads unevenly, which overstates a layer's crowding. A real layer has disordered chains, domains and pinholes, and may rebuild the face, as thiolates do on Cu, Ag and Au by binding adatoms. The search started from the stated form of the head, with acidic protons free to move, so another form may be lower. No barrier to forming the layer, or to its falling apart, was calculated. The energies leave out the entropy that a gas loses on binding, and any solvent, so they don't by themselves say which density forms. ", "face": {"name": "bare Ti(0001)", "made": "The slab was cut from the bulk crystal, with 4 atomic layers. The lowest 2 are held at the bulk's places. It keeps the lattice constants of r²SCAN+rVV10, and was relaxed again in each layer's own cell.", "caveat": "This slab's lowest state is magnetic in r²SCAN+rVV10, and more weakly so in RPBE, which wasn't checked against a measurement. The values here are with no spin."}, "molecule": {"formula": "C₁₂H₂₆S", "smiles": "SCCCCCCCCCCCC", "R": "dodecyl"}, "equation": "R–SH → RS* + ½ H₂", "notation": "* marks what is on the face, and a negative energy is downhill from the clean face and the gas. A tilt is from the face's normal, and the thickness runs from the clean face's highest atom to each molecule's highest, both other than H, and is averaged over the cell's molecules. The change of work function is that of the vacuum level over the face, against that under the slab.", "layers": [{"molecules_per_nm²": 5.39, "area_per_molecule_Å²": 18.6, "molecules_in_the_cell": 2, "k_points": "6×9", "energy_of_the_equation_per_molecule_eV": {"rev-vdW-DF2": -3.72, "r²SCAN+rVV10": -3.98, "optB88-vdW": -4.14, "BEEF-vdW": -2.99}, "energy_per_area_in_rev-vdW-DF2_eV_per_nm²": -20.0, "change_of_work_function_eV": {"rev-vdW-DF2": -2.13, "r²SCAN+rVV10": -2.38, "optB88-vdW": -2.1, "BEEF-vdW": -2.02}, "work_function_of_the_clean_slab_eV": {"rev-vdW-DF2": 4.56, "r²SCAN+rVV10": 4.62, "optB88-vdW": 4.58, "BEEF-vdW": 4.53}, "tilt_of_each_tail_degrees": [27, 30], "thickness_Å": 15.4, "gauche_bonds_within_the_cell's_tails": 0, "each_molecule's_bonds_to_the_face_Å": ["S–Ti 2.39, S–Ti 2.43, S–Ti 2.58, S–Ti 2.88", "S–Ti 2.38, S–Ti 2.38, S–Ti 2.59, S–Ti 2.73"], "packings_relaxed_with_the_potential": 80, "DFT's_other_packings_above_it_eV_per_molecule": [0.06, 0.12], "doubts": ["Some of these results are doubtful; see the notes after them."], "notes_on_the_results": {"doubts": ["A run with spin in rev-vdW-DF2, on the relaxations' k-points, kept 3.0 μB a cell, which the values leave out."]}}, {"molecules_per_nm²": 4.49, "area_per_molecule_Å²": 22.3, "molecules_in_the_cell": 1, "k_points": "9×9", "energy_of_the_equation_per_molecule_eV": {"rev-vdW-DF2": -3.67, "r²SCAN+rVV10": -3.94, "optB88-vdW": -4.08, "BEEF-vdW": -3.14}, "energy_per_area_in_rev-vdW-DF2_eV_per_nm²": -16.5, "change_of_work_function_eV": {"rev-vdW-DF2": -1.93, "r²SCAN+rVV10": -2.17, "optB88-vdW": -1.91, "BEEF-vdW": -1.83}, "work_function_of_the_clean_slab_eV": {"rev-vdW-DF2": 4.58, "r²SCAN+rVV10": 4.62, "optB88-vdW": 4.58, "BEEF-vdW": 4.54}, "tilt_of_each_tail_degrees": [40], "thickness_Å": 13.9, "gauche_bonds_within_the_cell's_tails": 0, "each_molecule's_bonds_to_the_face_Å": ["S–Ti 2.41, S–Ti 2.42, S–Ti 2.42"], "packings_relaxed_with_the_potential": 54, "DFT's_other_packings_above_it_eV_per_molecule": [0.01, 0.01], "doubts": ["Some of these results are doubtful; see the notes after them."], "notes_on_the_results": {"doubts": ["A run with spin in rev-vdW-DF2, on the relaxations' k-points, kept 1.9 μB a cell, which the values leave out."]}}, {"molecules_per_nm²": 3.85, "area_per_molecule_Å²": 26.0, "molecules_in_the_cell": 2, "k_points": "6×6", "energy_of_the_equation_per_molecule_eV": {"rev-vdW-DF2": -3.8, "r²SCAN+rVV10": -4.06, "optB88-vdW": -4.18, "BEEF-vdW": -3.14}, "energy_per_area_in_rev-vdW-DF2_eV_per_nm²": -14.6, "change_of_work_function_eV": {"rev-vdW-DF2": -1.75, "r²SCAN+rVV10": -1.96, "optB88-vdW": -1.72, "BEEF-vdW": -1.64}, "work_function_of_the_clean_slab_eV": {"rev-vdW-DF2": 4.56, "r²SCAN+rVV10": 4.62, "optB88-vdW": 4.58, "BEEF-vdW": 4.53}, "tilt_of_each_tail_degrees": [50, 51], "thickness_Å": 11.9, "gauche_bonds_within_the_cell's_tails": 0, "each_molecule's_bonds_to_the_face_Å": ["S–Ti 2.37, S–Ti 2.39, S–Ti 2.57, S–Ti 2.65", "S–Ti 2.36, S–Ti 2.40, S–Ti 2.69, S–Ti 2.79"], "packings_relaxed_with_the_potential": 80, "DFT's_other_packings_above_it_eV_per_molecule": [0.01, 0.01, 0.01], "doubts": ["Some of these results are doubtful; see the notes after them."], "notes_on_the_results": {"doubts": ["A run with spin in rev-vdW-DF2, on the relaxations' k-points, kept 3.3 μB a cell, which the values leave out."]}}], "between_the_densities": {"molecules_per_nm²_with_the_lowest_energy_per_molecule": {"rev-vdW-DF2": 3.85, "r²SCAN+rVV10": 3.85, "optB88-vdW": 3.85, "BEEF-vdW": 4.49}, "one_density_is_within_0.05_eV_of_the_lowest_in_every_method": true, "energy_of_each_added_molecule_eV": {"from 3.85 to 4.49 per nm²": {"rev-vdW-DF2": -2.9, "r²SCAN+rVV10": -3.2, "optB88-vdW": -3.5, "BEEF-vdW": -3.2}, "from 4.49 to 5.39 per nm²": {"rev-vdW-DF2": -4.0, "r²SCAN+rVV10": -4.2, "optB88-vdW": -4.5, "BEEF-vdW": -2.2}}, "note": "An added molecule's energy is a small difference between two layers, which magnifies their errors several times."}, "structure_of_one_layer": {"molecules_per_nm²": 4.49, "cell_Å": [[4.391, 2.535, 0.0], [-4.391, 2.535, 0.0], [0.0, 0.0, 42.0]], "atoms_Å": ["Ti 0.00 1.69 1.00 held", "Ti 1.46 0.85 3.31 held", "Ti 0.03 1.53 5.67", "Ti -2.86 3.28 7.99", "Ti 2.93 1.69 1.00 held", "Ti 0.00 3.38 3.31 held", "Ti -1.59 4.29 5.66", "Ti 0.02 3.36 7.65", "Ti -2.93 1.69 1.00 held", "Ti -1.46 0.85 3.31 held", "Ti 1.62 4.29 5.67", "Ti 3.05 3.36 7.97", "S 1.37 2.61 9.52", "C 0.83 3.13 11.23", "C 1.80 4.13 11.82", "C 1.32 4.70 13.16", "C 2.31 5.68 13.78", "C 1.82 6.27 15.11", "C 2.81 7.25 15.74", "C 2.31 7.83 17.06", "C 3.29 8.81 17.71", "C 2.79 9.38 19.04", "C 3.77 10.34 19.70", "C 3.28 10.88 21.04", "C 4.27 11.83 21.71", "H 0.75 2.21 11.83", "H -0.17 3.56 11.09", "H 1.95 4.96 11.10", "H 2.80 3.66 11.95", "H 0.35 5.20 13.01", "H 1.12 3.87 13.87", "H 3.28 5.17 13.95", "H 2.52 6.50 13.07", "H 0.85 6.78 14.95", "H 1.61 5.45 15.82", "H 3.02 8.07 15.03", "H 3.78 6.74 15.91", "H 2.10 7.01 17.77", "H 1.34 8.34 16.90", "H 4.26 8.30 17.87", "H 3.51 9.64 17.01", "H 2.57 8.54 19.73", "H 1.83 9.89 18.87", "H 3.99 11.18 19.02", "H 4.74 9.82 19.85", "H 3.06 10.04 21.72", "H 2.31 11.40 20.88", "H 4.49 12.70 21.05", "H 5.22 11.32 21.92", "H 3.88 12.23 22.66"]}, "run_times": ["rev-vdW-DF2 relaxation of a molecule in VASP, with the learned potential PET-MAD-S choosing the steps, 2 runs (39 atoms): 254 to 431 s each on 32 vCPUs (AMD EPYC).", "single points of a molecule in VASP, in rev-vdW-DF2, optB88-vdW, BEEF-vdW (39 atoms): 370 s on 32 vCPUs (AMD EPYC).", "single points of a molecule in VASP, in r²SCAN+rVV10 (39 atoms): 375 s on 32 vCPUs (AMD EPYC).", "rev-vdW-DF2 relaxation of a molecule in VASP, with the learned potential PET-MAD-S choosing the steps (2 atoms): 160 s on 8 vCPUs (AMD EPYC).", "single points of a molecule in VASP, in rev-vdW-DF2, optB88-vdW, BEEF-vdW (2 atoms): 206 s on 8 vCPUs (AMD EPYC).", "single points of a molecule in VASP, in r²SCAN+rVV10 (2 atoms): 183 s on 8 vCPUs (AMD EPYC).", "search over packings with the learned potential PET-MAD-S and D3, 3 runs (96 to 104 atoms): 438 to 736 s each on 32 vCPUs (AMD EPYC, Intel Xeon).", "rev-vdW-DF2 relaxation in VASP, with the learned potential PET-MAD-S choosing the steps, 7 runs (96 to 104 atoms): 3,049 to 7,508 s each on 32 vCPUs (AMD EPYC).", "rev-vdW-DF2 relaxation in VASP, with the learned potential PET-MAD-S choosing the steps, 10 runs (12 to 50 atoms): 1,025 to 4,749 s each on 16 vCPUs (AMD EPYC, Intel Xeon).", "single points in VASP, in rev-vdW-DF2, optB88-vdW, BEEF-vdW, 3 runs (96 to 104 atoms): 2,946 to 6,905 s each on 32 vCPUs (AMD EPYC, Intel Xeon).", "single points in VASP, in r²SCAN+rVV10, 6 runs (12 to 104 atoms): 5,354 to 16,265 s each on 32 vCPUs (AMD EPYC).", "single points in VASP, in rev-vdW-DF2, with spin, 2 runs (96 to 104 atoms): 2,525 to 3,451 s each on 32 vCPUs (AMD EPYC).", "single points in VASP, in rev-vdW-DF2, optB88-vdW, BEEF-vdW, 5 runs (12 to 50 atoms): 2,627 to 7,318 s each on 16 vCPUs (AMD EPYC).", "search over packings with the learned potential PET-MAD-S and D3 (50 atoms): 245 s on 16 vCPUs (AMD EPYC).", "single points in VASP, in rev-vdW-DF2, with spin (50 atoms): 1,802 s on 16 vCPUs (AMD EPYC)."]}